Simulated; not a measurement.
{"material": "Fd-3m ZnAl₂O₄(110) on F-43m LiZnN(110)", "family": "junctions of semiconductors and insulators", "design": {"substrate": "LiZnN", "film": "ZnAl2O4", "fit": 1}, "method": "One abrupt interface between two stoichiometric slabs in vacuum, at 0 K, with the film strained to the substrate. Each crystal was relaxed beforehand in r²SCAN+rVV10 in VASP. The learned potential PET-MAD ranked its faces and endings, and with D3 chose the arrangement, and but for a ferromagnet set the film's thinning and inner displacements and each slab's far face, which DFT holds as they are. r²SCAN+rVV10 in our DFT code (PAW, 480 eV, dipole correction) relaxed up to 6 Å on each side of the interface, and the same atoms of each slab alone, for up to three pairs of endings. The values are those of the pair with the highest work of separation less what its two cuts cost in the potential. Band edges are those of the unstrained bulk crystals in HSE06, plus any spin–orbit shift from r²SCAN in VASP, lined up by the atoms' potentials in each slab's middle, and followed to the interface along any field there.", "check_against_measurements": {"summary": "The valence offsets were compared with published measurements on 103 pairs, whatever face was measured, and the conduction offsets on 40, many of them derived from measured gaps. They were 0.91 and 0.93 eV off (root mean square). Half of the valence offsets were within 0.38 eV, but 19 missed by over 1 eV, and the worst by 3.9 eV. Sorted afterwards, those with a face that is said to be made neutral by a partly filled plane, or with a warning of a field, did no better than predicting no change, and those with a gap of over 6 eV were about 1.2 eV off. The work and the dipole are unchecked. About a fifth of the library was added after this comparison: most of its magnets, ordered alloys and semimetals, every crystal of over 24 atoms, and those with Pr, Nd or a noble gas.", "properties": {"valence offset": {"bar": "missed, with a mean error in a change of 0.92 eV, against a bar of 0.35 and 1.76 for predicting no change", "least_change_taken_as_resolved": "0.95 eV"}, "conduction offset": {"bar": "missed, with a mean error in a change of 0.70 eV, against a bar of 0.35 and 1.42 for predicting no change", "least_change_taken_as_resolved": "0.95 eV"}}}, "known_limit": "An outer plane is only partly filled on ZnAl₂O₄(110) (which keeps AlO of a plane of Al₂O₂). Such a face's bare levels may be far from a real surface's, and so may the line-up where the crystals hardly bond. The comparison with measurements didn't count these among its partly filled polar planes. Our DFT code often warns that a k-mesh, which is shifted off Γ, lacks the crystal's symmetry. For 107 bulk crystals with that warning, the HSE06 gaps were within 0.1 eV of VASP's. Its effect on the slabs is untested.", "warnings": ["Nothing tests whether the two crystals would react, or whether this interface could be grown. Other faces, endings or oxygen contents can give very different values."], "caution": "Some of these results are doubtful; see the notes after them.", "substrate": {"formula": "LiZnN", "space_group": "F-43m", "lattice_lengths_A": [4.86, 4.86, 4.86], "face": "(110)", "cells_in_the_ending": 1, "outer_planes_before_relaxing": "LiZnN, LiZnN at 1.7 Å", "hse06_gap_eV": 1.9, "spin_orbit_coupling_included": true, "bare_ionisation_energy_eV": 4.47, "bare_electron_affinity_eV": 2.58}, "film": {"formula": "ZnAl2O4", "space_group": "Fd-3m", "lattice_lengths_A": [8.061, 8.061, 8.061], "face": "(110)", "cells_in_the_ending": 1, "outer_planes_before_relaxing": "AlO, O at 0.3 Å, Zn₂Al₂O₄ at 1.6 Å, Al₂O₂ at 2.9 Å", "hse06_gap_eV": 6.04, "spin_orbit_coupling_included": true, "bare_ionisation_energy_eV": 8.61, "bare_electron_affinity_eV": 2.57}, "fit": "1 cell of ZnAl₂O₄(110) on 3 of LiZnN(110), with [1-10] along [1-1-2], in 50.1 Å² and 215 atoms; the film is strained by +4.4% and +4.4% in the plane and −2.2% along its normal", "values": {"valence_offset_eV": -3.5, "conduction_offset_eV": 0.64, "work_of_separation_J_per_m2": 1.74, "shortest_distance_across_A": 1.8, "interface_dipole_eV": 0.64, "alignment": "straddling (type I), with the lower conduction edge in LiZnN and the higher valence edge in LiZnN"}, "standard_errors": {}, "definitions": {"valence_offset_eV": "The film's valence edge less the substrate's.", "conduction_offset_eV": "The film's conduction edge less the substrate's.", "work_of_separation_J_per_m2": "The energy to part the interface into two relaxed slabs, with the film still strained.", "shortest_distance_across_A": "The shortest distance between an atom of the substrate and one of the film.", "interface_dipole_eV": "How far joining raises the film's levels against the substrate's, from where a common vacuum level puts them."}, "search": ["the learned potential PET-MAD, with D3's dispersion, relaxed 32 placings, and has a work of separation of 1.81 J/m² for this one", "LiZnN ends, before relaxing and in one cell of its face, in LiZnN, LiZnN at 1.7 Å", "ZnAl₂O₄ ends, before relaxing and in one cell of its face, in AlO, O at 0.3 Å, Zn₂Al₂O₄ at 1.6 Å, Al₂O₂ at 2.9 Å"], "other_endings": [], "bonding": "shortest distance across 1.80 Å (O–Li, the film's atom first); contacts within 1.17 times their covalent radii and 0.7 Å of both atoms' shortest: O–Li 6.0 per nm² at 1.80–2.12 Å, Al–N 2.0 per nm² at 1.83 Å, O–Zn 2.0 per nm² at 2.01 Å, Zn–Li 2.0 per nm² at 2.73 Å", "structure": {"cell_A": [[3.436, 4.86, 0.0], [-6.873, 4.86, 0.0], [0.0, 0.0, 56.0]], "symbols": "Li Zn N Li Zn N Li Zn N Li Zn N Li Zn N Li Zn N Li Zn N Li Zn N Li Zn N Li Zn N Li Zn N Li Zn N Li Zn N Li Zn N Li Zn N Li Zn N Li Zn N Li Zn N Li Zn N Li Zn N Li Zn N Li Zn N Li Zn N Li Zn N Li Zn N Li Zn N Li Zn N Li Zn N Li Zn N Li Zn N Li Zn N Li Zn N Li Zn N Li Zn N Li Zn N Li Zn N Li Zn N Li Zn N Li Zn N O Al O Zn Zn Al Al O O O O O O Al Al O O Zn Zn Al Al O O O O O O Al Al O O Zn Zn Al Al O O O O O O Al Al O O Zn Zn Al Al O O O O O O Al Al O O Zn Zn Al Al O O O O O O Al Al O O Zn Zn Al Al O O O O O O Al Al O O Zn Zn Al Al O O O O O Al O", "substrate_atoms": 117, "positions_from_the_learned_potential_A": [[-0.0, 4.86, 6.91], [-3.44, 7.51, 7.43], [-1.72, 8.48, 7.27], [-1.72, 7.24, 9.01], [-5.16, 4.84, 8.87], [-3.44, 6.07, 8.89], [-0.0, 0.0, 10.63], [-3.44, 2.45, 10.67], [-5.15, 3.65, 10.66], [-1.72, 7.29, 12.35], [-1.72, 4.86, 12.35], [-0.0, 6.07, 12.35], [-3.44, 4.86, 14.07], [-3.44, 7.29, 14.07], [-5.15, 3.64, 14.07], [-1.72, 7.29, 15.79], [-1.72, 4.86, 15.79], [-3.44, 6.07, 15.79], [-0.0, 4.86, 17.51], [-3.44, 7.29, 17.51], [-5.15, 3.64, 17.51], [-1.72, 7.29, 19.23], [-1.72, 4.86, 19.23], [-3.44, 6.07, 19.23], [-3.44, 4.86, 20.94], [-3.44, 2.43, 20.94], [-1.72, 8.5, 20.94], [-1.72, 7.29, 22.66], [-5.15, 4.86, 22.66], [-0.0, 6.07, 22.66], [-3.47, 4.87, 24.41], [-3.45, 7.31, 24.35], [-1.72, 8.49, 24.34], [-1.77, 7.26, 25.99], [-1.81, 4.89, 26.17], [-3.48, 6.1, 26.11], [-3.78, 5.0, 28.09], [-3.45, 7.68, 27.58], [-1.71, 8.45, 27.72], [-3.44, 4.86, 6.91], [0.0, 2.65, 7.43], [1.72, 3.62, 7.27], [-5.15, 7.24, 9.01], [1.72, 4.84, 8.87], [0.0, 1.21, 8.89], [-0.0, 4.86, 10.63], [-3.44, 7.31, 10.67], [1.72, 3.65, 10.66], [1.72, 2.43, 12.35], [-5.15, 4.86, 12.35], [-3.44, 6.07, 12.35], [0.0, 0.0, 14.07], [-0.0, 2.43, 14.07], [1.72, 3.64, 14.07], [-5.15, 7.29, 15.79], [-5.15, 4.86, 15.79], [0.0, 1.21, 15.79], [-3.44, 4.86, 17.51], [-0.0, 2.43, 17.51], [1.72, 3.64, 17.51], [-5.15, 7.29, 19.23], [-5.15, 4.86, 19.23], [-0.0, 1.21, 19.23], [0.0, 0.0, 20.94], [-3.44, 7.29, 20.94], [1.72, 3.64, 20.94], [1.72, 2.43, 22.66], [1.72, 4.86, 22.66], [-3.44, 6.07, 22.66], [0.0, 0.02, 24.36], [0.01, 2.47, 24.33], [1.73, 3.66, 24.35], [1.7, 2.43, 25.99], [-5.24, 4.86, 26.15], [0.02, 1.25, 26.0], [3.29, 4.7, 29.18], [0.15, 2.33, 27.72], [1.69, 3.64, 27.79], [-0.0, 0.0, 6.91], [-3.44, 2.65, 7.43], [-1.72, 3.62, 7.27], [-1.72, 2.38, 9.01], [-1.72, 4.84, 8.87], [0.0, 6.07, 8.89], [-3.44, 4.86, 10.63], [0.0, 2.45, 10.67], [-1.72, 3.65, 10.66], [-1.72, 2.43, 12.35], [1.72, 4.86, 12.35], [-0.0, 1.21, 12.35], [-0.0, 4.86, 14.07], [-3.44, 2.43, 14.07], [-1.72, 3.64, 14.07], [-1.72, 2.43, 15.79], [1.72, 4.86, 15.79], [0.0, 6.07, 15.79], [-0.0, 0.0, 17.51], [-3.44, 2.43, 17.51], [-1.72, 3.64, 17.51], [-1.72, 2.43, 19.23], [1.72, 4.86, 19.23], [-0.0, 6.07, 19.23], [-0.0, 4.86, 20.94], [-0.0, 2.43, 20.94], [-1.72, 3.64, 20.94], [-1.72, 2.43, 22.66], [-1.72, 4.86, 22.66], [-0.0, 1.21, 22.66], [0.02, 4.87, 24.46], [-3.42, 2.44, 24.37], [-1.73, 3.66, 24.38], [-1.62, 2.41, 26.03], [1.86, 4.86, 26.2], [0.01, 6.05, 26.12], [0.08, 4.78, 27.78], [-3.47, 2.67, 27.47], [-1.66, 3.56, 27.71], [-0.29, 2.59, 49.09], [-1.62, 3.53, 48.65], [-3.12, 4.59, 48.71], [0.93, 1.72, 47.86], [0.73, 5.51, 47.25], [-4.19, 3.73, 47.39], [-2.67, 5.89, 47.39], [-1.02, 4.77, 47.44], [-4.01, 7.08, 47.47], [-2.59, 2.54, 47.44], [-5.76, 4.6, 47.47], [-3.2, 4.64, 46.12], [-1.68, 7.21, 46.49], [-3.39, 8.43, 46.38], [-1.6, 3.51, 46.03], [-0.04, 2.41, 46.01], [1.93, 4.67, 46.06], [-0.75, 6.56, 44.77], [-4.34, 5.45, 44.7], [0.98, 3.49, 44.76], [-0.72, 1.09, 44.76], [-6.16, 4.68, 44.76], [-2.28, 2.35, 44.72], [-4.22, 7.43, 44.75], [-0.73, 4.54, 44.72], [1.91, 4.68, 43.51], [-0.01, 2.38, 43.51], [-1.63, 3.53, 43.37], [-3.35, 8.39, 43.37], [-1.73, 7.25, 43.22], [-3.25, 4.68, 43.22], [1.0, 1.68, 41.97], [0.9, 5.39, 41.97], [-4.21, 3.53, 41.97], [-2.49, 5.96, 41.97], [-1.0, 4.68, 41.97], [-3.98, 7.24, 41.97], [-2.5, 2.54, 41.97], [-5.91, 4.53, 41.97], [-3.25, 4.68, 40.73], [-1.73, 7.24, 40.73], [-3.35, 8.39, 40.58], [-1.63, 3.53, 40.58], [-0.01, 2.39, 40.43], [1.91, 4.68, 40.43], [-0.72, 6.54, 39.19], [-4.25, 5.39, 39.19], [0.95, 3.53, 39.19], [-0.77, 1.1, 39.19], [-6.15, 4.68, 39.19], [-2.26, 2.38, 39.19], [-4.22, 7.4, 39.19], [-0.76, 4.53, 39.19], [1.91, 4.68, 37.94], [-0.01, 2.38, 37.94], [-1.63, 3.53, 37.79], [-3.35, 8.39, 37.79], [-1.73, 7.25, 37.65], [-3.25, 4.68, 37.65], [1.0, 1.68, 36.4], [0.9, 5.39, 36.4], [-4.21, 3.53, 36.4], [-2.49, 5.96, 36.4], [-1.0, 4.68, 36.4], [-3.98, 7.24, 36.4], [-2.5, 2.54, 36.4], [-5.91, 4.53, 36.4], [-3.25, 4.68, 35.15], [-1.73, 7.24, 35.15], [-3.35, 8.39, 35.01], [-1.63, 3.53, 35.01], [-0.01, 2.39, 34.86], [1.91, 4.68, 34.86], [-0.73, 6.55, 33.62], [-4.33, 5.44, 33.71], [0.96, 3.52, 33.63], [-0.75, 1.1, 33.63], [-6.16, 4.68, 33.6], [-2.26, 2.35, 33.61], [-4.23, 7.43, 33.61], [-0.73, 4.53, 33.61], [1.91, 4.68, 32.31], [-0.03, 2.39, 32.38], [-1.6, 3.51, 32.27], [-3.41, 8.43, 32.09], [-1.66, 7.17, 31.89], [-3.2, 4.64, 32.27], [1.0, 1.71, 30.79], [0.77, 5.5, 31.01], [-4.21, 3.72, 30.97], [-2.69, 5.9, 31.03], [-0.94, 4.58, 30.79], [-4.01, 7.13, 30.94], [-2.67, 2.57, 30.86], [-5.83, 4.53, 30.89], [-3.24, 4.74, 29.78], [-1.65, 3.38, 29.54], [-0.5, 1.85, 29.55]], "relaxed_positions_A": [[-0.0, 4.86, 6.91], [-3.44, 7.51, 7.43], [-1.72, 8.48, 7.27], [-1.72, 7.24, 9.01], [-5.16, 4.84, 8.87], [-3.44, 6.07, 8.89], [-0.0, 0.0, 10.63], [-3.44, 2.45, 10.67], [-5.15, 3.65, 10.66], [-1.72, 7.29, 12.35], [-1.72, 4.86, 12.35], [0.0, 6.07, 12.35], [-3.44, 4.86, 14.07], [-3.44, 7.29, 14.07], [-5.15, 3.64, 14.07], [-1.72, 7.29, 15.79], [-1.72, 4.86, 15.79], [-3.44, 6.07, 15.79], [0.0, 4.86, 17.51], [-3.44, 7.29, 17.51], [-5.15, 3.64, 17.51], [-1.72, 7.29, 19.23], [-1.72, 4.86, 19.23], [-3.44, 6.07, 19.23], [-3.44, 4.86, 20.94], [-3.44, 2.43, 20.94], [-1.72, 8.5, 20.94], [-1.72, 7.29, 22.66], [-5.15, 4.86, 22.66], [0.0, 6.07, 22.66], [-3.47, 4.87, 24.41], [-3.45, 7.31, 24.34], [-1.72, 8.49, 24.37], [-1.77, 7.22, 26.0], [-1.81, 4.86, 26.17], [-3.48, 6.08, 26.14], [-3.77, 4.99, 28.08], [-3.46, 7.62, 27.6], [-1.72, 8.43, 27.77], [-3.44, 4.86, 6.91], [0.0, 2.65, 7.43], [1.72, 3.62, 7.27], [-5.15, 7.24, 9.01], [1.72, 4.84, 8.87], [0.0, 1.21, 8.89], [-0.0, 4.86, 10.63], [-3.44, 7.31, 10.67], [1.72, 3.65, 10.66], [1.72, 2.43, 12.35], [-5.15, 4.86, 12.35], [-3.44, 6.07, 12.35], [0.0, 0.0, 14.07], [0.0, 2.43, 14.07], [1.72, 3.64, 14.07], [-5.15, 7.29, 15.79], [-5.15, 4.86, 15.79], [0.0, 1.21, 15.79], [-3.44, 4.86, 17.51], [0.0, 2.43, 17.51], [1.72, 3.64, 17.51], [-5.15, 7.29, 19.23], [-5.15, 4.86, 19.23], [0.0, 1.21, 19.23], [0.0, 0.0, 20.94], [-3.44, 7.29, 20.94], [1.72, 3.64, 20.94], [1.72, 2.43, 22.66], [1.72, 4.86, 22.66], [-3.44, 6.07, 22.66], [0.0, 0.02, 24.36], [0.0, 2.46, 24.33], [1.73, 3.65, 24.37], [1.7, 2.39, 25.99], [-5.24, 4.83, 26.16], [0.02, 1.23, 26.02], [3.37, 4.68, 29.16], [0.14, 2.32, 27.72], [1.69, 3.62, 27.82], [-0.0, 0.0, 6.91], [-3.44, 2.65, 7.43], [-1.72, 3.62, 7.27], [-1.72, 2.38, 9.01], [-1.72, 4.84, 8.87], [0.0, 6.07, 8.89], [-3.44, 4.86, 10.63], [0.0, 2.45, 10.67], [-1.72, 3.65, 10.66], [-1.72, 2.43, 12.35], [1.72, 4.86, 12.35], [0.0, 1.21, 12.35], [0.0, 4.86, 14.07], [-3.44, 2.43, 14.07], [-1.72, 3.64, 14.07], [-1.72, 2.43, 15.79], [1.72, 4.86, 15.79], [0.0, 6.07, 15.79], [0.0, 0.0, 17.51], [-3.44, 2.43, 17.51], [-1.72, 3.64, 17.51], [-1.72, 2.43, 19.23], [1.72, 4.86, 19.23], [0.0, 6.07, 19.23], [0.0, 4.86, 20.94], [0.0, 2.43, 20.94], [-1.72, 3.64, 20.94], [-1.72, 2.43, 22.66], [-1.72, 4.86, 22.66], [0.0, 1.21, 22.66], [0.02, 4.87, 24.47], [-3.43, 2.44, 24.37], [-1.73, 3.66, 24.39], [-1.63, 2.39, 26.04], [1.87, 4.84, 26.21], [0.01, 6.04, 26.13], [0.08, 4.77, 27.78], [-3.48, 2.63, 27.51], [-1.66, 3.55, 27.72], [-0.27, 2.62, 49.08], [-1.6, 3.56, 48.65], [-3.11, 4.62, 48.7], [0.95, 1.76, 47.86], [0.75, 5.54, 47.24], [-4.18, 3.76, 47.38], [-2.66, 5.92, 47.38], [-1.0, 4.8, 47.44], [-3.99, 7.11, 47.47], [-2.57, 2.57, 47.44], [-5.75, 4.63, 47.47], [-3.19, 4.68, 46.11], [-1.66, 7.24, 46.48], [-3.38, 8.46, 46.37], [-1.59, 3.55, 46.03], [-0.03, 2.45, 46.01], [1.94, 4.7, 46.06], [-0.74, 6.59, 44.77], [-4.33, 5.48, 44.7], [0.99, 3.52, 44.76], [-0.71, 1.12, 44.76], [-6.15, 4.71, 44.75], [-2.26, 2.38, 44.72], [-4.21, 7.46, 44.75], [-0.71, 4.57, 44.72], [1.92, 4.71, 43.51], [0.01, 2.42, 43.51], [-1.61, 3.57, 43.36], [-3.33, 8.42, 43.36], [-1.71, 7.28, 43.22], [-3.23, 4.71, 43.22], [1.01, 1.71, 41.97], [0.92, 5.42, 41.97], [-4.19, 3.56, 41.97], [-2.47, 5.99, 41.97], [-0.98, 4.71, 41.97], [-3.96, 7.27, 41.97], [-2.48, 2.57, 41.97], [-5.9, 4.56, 41.97], [-3.23, 4.71, 40.72], [-1.71, 7.28, 40.72], [-3.33, 8.43, 40.58], [-1.61, 3.56, 40.58], [0.01, 2.42, 40.43], [1.92, 4.71, 40.43], [-0.7, 6.57, 39.18], [-4.24, 5.42, 39.18], [0.96, 3.56, 39.18], [-0.75, 1.13, 39.18], [-6.14, 4.71, 39.18], [-2.24, 2.42, 39.18], [-4.2, 7.43, 39.18], [-0.74, 4.56, 39.18], [1.92, 4.71, 37.93], [0.01, 2.42, 37.93], [-1.61, 3.57, 37.79], [-3.33, 8.42, 37.79], [-1.71, 7.28, 37.64], [-3.23, 4.71, 37.64], [1.01, 1.71, 36.39], [0.92, 5.42, 36.39], [-4.19, 3.56, 36.39], [-2.47, 5.99, 36.39], [-0.98, 4.71, 36.4], [-3.96, 7.27, 36.39], [-2.48, 2.57, 36.39], [-5.9, 4.56, 36.39], [-3.23, 4.71, 35.15], [-1.71, 7.28, 35.15], [-3.33, 8.43, 35.0], [-1.61, 3.56, 35.0], [0.01, 2.42, 34.86], [1.92, 4.71, 34.85], [-0.71, 6.58, 33.59], [-4.31, 5.47, 33.68], [0.97, 3.55, 33.61], [-0.74, 1.13, 33.61], [-6.15, 4.71, 33.61], [-2.25, 2.39, 33.62], [-4.21, 7.46, 33.62], [-0.71, 4.56, 33.62], [1.92, 4.71, 32.31], [-0.01, 2.43, 32.38], [-1.57, 3.54, 32.26], [-3.39, 8.46, 32.09], [-1.66, 7.21, 31.91], [-3.17, 4.67, 32.27], [1.02, 1.74, 30.77], [0.85, 5.51, 30.91], [-4.19, 3.75, 30.96], [-2.67, 5.93, 31.02], [-0.9, 4.61, 30.79], [-4.0, 7.15, 30.96], [-2.65, 2.59, 30.88], [-5.81, 4.57, 30.91], [-3.21, 4.77, 29.78], [-1.64, 3.4, 29.54], [-0.51, 1.86, 29.57]], "largest_force_eV_per_A": 0.051}, "notes_on_the_results": {"warnings": ["The interface has rearranged, moving an atom of Li in LiZnN by 1.4 Å. The work includes that, and another search could end elsewhere."]}, "run_times": ["structure search with the learned potential PET-MAD and D3 (215 atoms): 836 s on 16 vCPUs (AMD EPYC).", "r²SCAN+rVV10 potentials and edges of a bulk crystal in our DFT code, 2 runs (3 to 14 atoms): 3 to 7 s each on 16 vCPUs (AMD EPYC).", "HSE06 band edges of a bulk crystal in our DFT code, 2 runs (3 to 14 atoms): 5 to 9 s each on 16 vCPUs (AMD EPYC).", "r²SCAN+rVV10 relaxation of a slab in our DFT code, 3 runs (98 to 215 atoms): 52 to 621 s each on 16 vCPUs (AMD EPYC).", "r²SCAN+rVV10 single point of a slab in our DFT code, 3 runs (98 to 215 atoms): 63 to 280 s each on 16 vCPUs (AMD EPYC)."]}